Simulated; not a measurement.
{"series": "Adsorption of TiCl4 on GaN(0001)", "what_changes": "how the surface is ended", "about": "These values are gathered from the members' own records, and the series may have further members that aren't given here. A pair of members is compared in the methods that have both. The methods disagree on it if two put it in opposite orders, each by more than any stated margin, and it's otherwise too close to tell if one is within that margin. Signs are counted likewise. A percentage is null where the mean size is within the margin. Agreement between methods doesn't show that they're right.", "quantities": [{"quantity": "adsorption energy, in eV", "methods_and_checks": ["Plane-wave PAW DFT, with one adsorbate in a periodic slab's cell. A learned potential proposed the poses, r²SCAN+rVV10 relaxed the best, and the other functionals took its lowest structure, which they relaxed again on metals and left as it was elsewhere, so another form may be lower in them. Each value is for the lowest structure found in which the adsorbate stays whole, counted from the clean slab and the free adsorbate, and is negative for binding. A member that reacted in every start, or in effect in its lowest structure, is missing. Reactions weren't searched for and no barrier was calculated, so a member with no remark on a lower product may be only metastable too. Members can also differ in their cell, as each one's coverage shows, and unlike surfaces in their slab's thickness and in how fully they're ended."], "members": [{"member": "GaN(0001), with three Cl for every four top Ga atoms", "note": "1.0 per nm²; no bond to the surface; its class is unchecked against measurements", "r²SCAN+rVV10": -0.37, "rev-vdW-DF2": -0.32, "RPBE-D3": -0.34, "HSE06-D3": -0.52, "ωB97M-V": -0.43}, {"member": "GaN(0001), with three F for every four top Ga atoms", "note": "1.0 per nm²; Ti bonded to the surface's F at 1.98 Å, with 1 Ti–Cl bond much stretched, with 6 Ga–F bonds of the slab opened; its class is unchecked against measurements; its own record has a doubt", "r²SCAN+rVV10": -2.43, "rev-vdW-DF2": -1.93, "RPBE-D3": -1.99, "HSE06-D3": -2.69, "ωB97M-V": -2.37}, {"member": "GaN(0001), with H on three in four of the top Ga atoms", "note": "1.0 per nm²; Ti bonded to the surface's H at 1.89 Å; its class is unchecked against measurements", "r²SCAN+rVV10": -1.9, "rev-vdW-DF2": -1.57, "RPBE-D3": -1.7, "HSE06-D3": -2.19, "ωB97M-V": -1.89}, {"member": "GaN(0001), with NH₂ on three in four of the top Ga atoms and NH₃ on the rest", "note": "1.0 per nm²; Ti bonded to the surface's N at 2.21 Å, hydrogen-bonded; its class is unchecked against measurements", "r²SCAN+rVV10": -0.63, "rev-vdW-DF2": -0.36, "RPBE-D3": -0.52, "HSE06-D3": -0.89, "ωB97M-V": -0.66}, {"member": "GaN(0001), with OH on three in four of the top Ga atoms and H₂O on the rest", "note": "1.0 per nm²; Ti bonded to the surface's O at 1.77 Å, hydrogen-bonded, with 1 Ti–Cl bond much stretched, with 1 Ga–O and 2 O–H bonds of the slab opened; counted from a metastable form of the clean slab; its class is unchecked against measurements; its own record has a doubt", "r²SCAN+rVV10": -1.51, "rev-vdW-DF2": -1.0, "RPBE-D3": -0.84, "HSE06-D3": -1.6, "ωB97M-V": -1.51}], "agreement": {"margin": 0.05, "all methods": {"on_each_member's_sign": {"agree": 5, "disagree": 0}, "on_each_pair's_order": {"agree": 9, "disagree": 0, "too_close_to_tell": 1}}, "rev-vdW-DF2 against r²SCAN+rVV10": {"on_each_member's_sign": {"agree": 5, "disagree": 0}, "on_each_pair's_order": {"agree": 9, "disagree": 0, "too_close_to_tell": 1}, "mean_difference": 0.332, "mean_absolute_difference_as_percent_of_the_mean_size": 24.3, "mean_absolute_difference_in_changes_between_members_as_percent_of_their_mean_size": 21.3}, "RPBE-D3 against r²SCAN+rVV10": {"on_each_member's_sign": {"agree": 5, "disagree": 0}, "on_each_pair's_order": {"agree": 10, "disagree": 0}, "mean_difference": 0.29, "mean_absolute_difference_as_percent_of_the_mean_size": 21.2, "mean_absolute_difference_in_changes_between_members_as_percent_of_their_mean_size": 29.9}, "HSE06-D3 against r²SCAN+rVV10": {"on_each_member's_sign": {"agree": 5, "disagree": 0}, "on_each_pair's_order": {"agree": 10, "disagree": 0}, "mean_difference": -0.21, "mean_absolute_difference_as_percent_of_the_mean_size": 15.4, "mean_absolute_difference_in_changes_between_members_as_percent_of_their_mean_size": 9.5}, "ωB97M-V against r²SCAN+rVV10": {"on_each_member's_sign": {"agree": 5, "disagree": 0}, "on_each_pair's_order": {"agree": 10, "disagree": 0}, "mean_difference": -0.004, "mean_absolute_difference_as_percent_of_the_mean_size": 2.3, "mean_absolute_difference_in_changes_between_members_as_percent_of_their_mean_size": 5.2}}}]}